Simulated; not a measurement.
{"formula": "RaGdSi4N7", "space_group": "P6_3mc", "property": "refractive index and optical absorption", "method": {"name": "r²SCAN by independent particles, moved to HSE06's gap, without excitons, local fields, phonons or spin–orbit coupling", "program": "dft", "known_error": "We have no test on magnets, and in our tests on 54 other crystals with direct gaps over 1.2 eV, it missed the refractive index measured below the gap by 3% on average."}, "notes": ["In a magnet one shift for all transitions is crude, and those within an ion's own shell, which colour many such crystals, are missing. r²SCAN misplaces the f levels of Gd, so the transitions from or to them are unreliable.", "The onsets share the error of HSE06's gap. In our tests on 150 semiconductors to which it gave 1 to 4 eV, HSE06 missed the measured gap by 0.3 eV on average, and was up to about 1 eV too narrow in ionic ones.", "The remaining notes are on the crystal's structure and ground state.", "Nearly all the compounds of Ra from which the hull is built are copies of like elements' compounds, so a missing competing phase is likelier than usual.", "The gap in r²SCAN is typically 20 to 30% too narrow, by our tests.", "r²SCAN can choose the wrong magnetic order, or give one to a crystal that really has none."], "caution": "The crystal's structure or ground state is in some doubt; see the notes after the results.", "structure": {"cell": {"a": 6.117, "c": 9.965}, "sites": [["Ra", "2b", "1/3", "2/3", 0], ["Gd", "2b", "1/3", "2/3", 0.3739], ["Si", "2a", 0, 0, 0.4539], ["Si", "6c", 0.1747, 0.8253, 0.6838], ["N", "2a", 0, 0, 0.2631], ["N", "6c", 0.1511, 0.8489, 0.5137], ["N", "6c", 0.4861, 0.5139, 0.735]], "relaxed_in": "r²SCAN", "starting_structure": "a guess, made by putting other elements into another crystal's structure, with its cell estimated from like compounds, by learned potentials and a fit to DFT's volumes"}, "values": {"refractive_index_at_long_wavelengths": 2.17, "electronic_permittivity": 4.71, "refractive_index_at_589_nm": 2.22, "birefringence_at_long_wavelengths": 0.004, "birefringence_at_589_nm": 0.006, "abbe_number": 35, "onset_of_direct_absorption_at_1_per_μm_eV": 4.81, "onset_above_band_gap_eV": 0.82, "onset_of_direct_absorption_at_10_per_μm_eV": 5.17, "direct_absorption_at_589_nm_per_μm": 0, "efficiency_of_an_ideal_solar_cell_0.5_μm_thick_by_direct_absorption_percent": 0.0}, "ground_state": {"method": "r²SCAN", "program": "dft", "energy_above_hull_meV_per_atom": 17, "magnetic_order": "ferromagnetic", "kind_of_order_is_decided_in_this_method": false}, "notes_on_the_results": {"notes": ["Every transition is moved up by 0.80 eV, which makes the least direct gap 4.19 eV, as in HSE06. The band gap in HSE06 is 3.98 eV, and without phonons nothing is absorbed between the two.", "The transition across r²SCAN's least direct gap, at Γ, is forbidden or nearly so: its Kane energy 2|p|²/m is under 0.01 eV. The first transition at that point whose mean Kane energy is 1 eV or more lies 0.64 eV higher.", "Direct absorption that is under 1 per μm, but can still matter in a thick piece, begins at the least direct gap of 4.19 eV.", "The polarisations' onsets lie close together: their spread, from where one reaches 1 per μm to where all do, is 0.03 eV.", "Up to 11 eV, the mean ε₂, smoothed by 0.1 eV, has a peak of 6.2 at 9.2 eV.", "The remaining notes are on the crystal's structure and ground state.", "The magnetic order is undecided, since the lowest states are too close to rank with confidence.", "The gap depends on the order: in r²SCAN and on the same k-points, another state, with opposed spins and no net moment, has a gap that is 0.07 eV wider."]}, "run_times": {"this_property": ["HSE06 single point with band energies (26 atoms, 18 k-points, bands at 2 k-points, spin-polarised): 53 s on 32 vCPUs (Intel Xeon).", "r²SCAN single point with independent-particle optics, 2 runs (26 atoms, 144 k-points, spin-polarised): 71 s (1 k-point for the optics, 74 empty bands) and 18 min (107 empty bands, k·p interpolation between the k-points) on 16 vCPUs (Intel Xeon).", "Together these used 5.6 vCPU-hours."]}}